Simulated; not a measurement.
{"film": "amorphous In–Ga oxide (In:Ga = 1:2)", "defect": "an added O₂ molecule", "series": "O₂ molecules in amorphous In–Ga oxide (In:Ga = 1:2), from site to site", "method": "Plane-wave PAW DFT in our DFT code, at the one k-point (¼, ¼, ¼) and at the film's own fixed lattice. r²SCAN found the structures, with the middle of a smooth cutoff at 330 eV in the searches and then at 540 eV. HSE06, DD-PBE0 and HISS are single points at those structures, at 510 eV. DD-PBE0 has 1/ε∞ = 0.284 of exact exchange, by the film's calculated ε∞, and HISS is a double range-separated hybrid. An even number of electrons was relaxed without spin, and then tested for a lower magnetic state in r²SCAN, but not in the hybrids. \"HSE06, relaxed\" is no single point, but has each structure converged again in HSE06. At each charge DFT relaxed starting structures about the site. Where a first round of those gave a form of the wanted sort, with an even number of electrons, a learned potential proposed more. The lowest form of that sort was taken, which needn't be the lowest in the cell. Where hops were searched, it then settled, step by step, into any lower minimum that it reaches with its charge kept, either over less than 0.2 eV or, if that minimum is no hop away, by a way no higher than its lowest hop. The film wasn't annealed about it. The two added O stay bonded: as a molecule at 0, a superoxide at −1 and a peroxide at −2. Unlike other even forms, the molecule was relaxed with spin, as a triplet, and has to keep at least 1.4 of its spin of 2 on its own atoms. Two separate added O may lie lower, and so may the charge −4, as two oxide ions. The first starts lay within about 3.5 Å of the chosen O, and were followed wherever they relaxed to. No dispersion correction was added, which would lower a molecule's energy in the film. Its turning and rattling are treated as harmonic vibrations, which is crude in a wide void. A hop moves the defect by over 1.5 Å, or changes which anions are bonded to each other. It keeps its charge all the way, and in r²SCAN has a barrier back of at least 0.15 eV. Ways on which the charge leaves for a band weren't aimed at, and don't count. A hop may only cross the void that it's in, and leaving that can take several times as much, so the lowest doesn't show how mobile it is. It starts beside its cell's widest void, so the barriers to leaving that are probably higher than those between narrower places. Only the triplet's moves to other voids were aimed at, and at most sites only to those in which the molecule has at least 1.6 of its spin. That shuts out narrow voids, and any where it shares its spin with the film's O. A way counts if it keeps 1.4 at every minimum, though it may have less at a saddle. Splitting, or bonding to the film's O as a singlet, may be easier. A hop's barrier is r²SCAN's highest saddle over the start, with no zero-point energy or correction for images. Where it has several, those within 0.1 eV of that one were tested too, and some lower ones, as where its prefactor is large. Its rate adds the waiting time over any of them that lengthens the wait by a quarter or more in some method. An untested one may still be the slowest. A rate is along that one way, and counts no time in any minimum but the start. A hop's end may fall further. A single hop may be undone, so these aren't the activation energies of diffusion. Climbing-image nudged elastic bands (NEBs) ran towards the likeliest neighbouring minima. A saddle was sought at each hump, and any that converged was relaxed down both sides, until saddles, or NEBs with no hump, joined the two ends, or a few rounds had run. The lowest hops found are given, with each sort of end in turn. Rates are from harmonic transition-state theory with quantum modes and no thermal expansion, times Skodje and Truhlar's tunnelling factor for a parabolic barrier. A prefactor is one saddle's rate divided by exp(−barrier/kT), so it includes the zero-point energy, which the barrier leaves out. Every method's rate has r²SCAN's prefactor, in which any other mode within 15 cm⁻¹ of zero counts as 15. The modes are the whole cell's, at the lower cutoff. Structures and charges are r²SCAN's. A way that was still unjoined after a few rounds of NEBs was dropped, unless those put it under every joined hop, in which case more were run. In, Ga and Zn count as bonded to O, F or N within 2.65, 2.35 and 2.5 Å, and to Cl within 0.35 more. Two anions are bonded within 2.1 Å, or 2.3 with Cl. A metal's count of O leaves out an added O₂. Its bond to O is broken or made if it passes that length by 0.15 Å on both sides.", "film's_making": "The film is modelled by 8 cubic, periodic and stoichiometric cells of 180 atoms, with no surface and no hydrogen of their own. A learned potential cooled each from a melt, at 10 K/ps from 1,900 to 700 K, at no pressure. r²SCAN relaxed the cells to zero pressure, though a cube keeps a shear stress of about 1 GPa, and aged them: it put a vacancy (neutral, and +2) or a proton at each O, or a hydride beside each metal atom, relaxed, undid that and relaxed again, and kept any form that was over 0.04 eV lower with no O–O or metal–metal bond. A wider search can still find lower ones. A sputtered or ALD film isn't made so, and its structure may differ.", "known_errors": "At 14 sites of seven such defects in two compositions, r²SCAN's search was repeated with about twice the starts and paths. Two, of F and Cl in an O's place, found lower starts and hadn't ended. Of the others' 14 lowest barriers, eight stayed within 0.05 eV, and six fell, by 3 to 23%, so a lower hop is often missed. Converged again in cells four times as large, in r²SCAN at the lower cutoff, 13 barriers moved by 0.06 eV (root mean square; 4% of their mean), and one of them by about 20%. Another, which moves 26 atoms, didn't converge there. At the same structures, 94 r²SCAN barriers, none of them O₂'s, differed in VASP by 0.05 eV (root mean square; 4% of their mean), and the oxide ion's by 9%. Against the RPA at the same structures, 131 barriers of F, Cl, N₂ and the oxide ion differed by 8% in r²SCAN, 4% in HSE06, 5% in DD-PBE0 and 14% in HISS (root mean squares, over their mean of 1.3 eV). These defects' prefactors weren't tested, and nor was the harmonic approximation.", "lab_check": "We know of no measured barrier or rate that is surely this defect's, so these values are unchecked.", "cell": {"atoms": "In24 Ga48 O108", "side_Å": 13.02, "film's_density_g/cm³": 5.82}, "site": "cell 1, site 105, an O that was chosen beside its cell's widest void", "charges": [{"charge": "0", "start": {"it_is": "a triplet O₂ molecule", "bonds": ["O–O at 1.210 Å"], "its_anions": [{"atom": "O", "its_metals_(and_how_many_O_each_has)": "none", "Bader_charge_e": -0.03, "spin": 0.94}, {"atom": "O", "its_metals_(and_how_many_O_each_has)": "none", "Bader_charge_e": -0.1, "spin": 0.85}]}, "other_charges'_lowest_forms,_with_electrons_at_the_conduction_edge": {"−1": {"away_Å": 0.7, "over_this_start,_with_that_move_but_no_barrier_eV": {"r²SCAN": -0.97, "HSE06": -1.14, "DD-PBE0": -1.57, "HISS": -1.56, "HSE06, relaxed": -1.17}}, "−2": {"away_Å": 0.7, "over_this_start,_with_that_move_but_no_barrier_eV": {"r²SCAN": -1.69, "HSE06": -2.04, "DD-PBE0": -2.9, "HISS": -2.89, "HSE06, relaxed": -2.11}}}, "search": "12 relaxations at neighbouring places, 4 NEBs and 2 saddles, some of which may be the same", "hops": [{"hop": "O₂ moves to another place", "its_move_Å": 6.13, "saddles_on_the_way": 1, "film's_change": {"furthest_move": "O by 6.34 Å", "move_over_0.5_Å": "2 O"}, "saddle": {"its_unstable_mode_moves_most": "O", "bonds": ["O–O at 1.214 Å"], "its_anions": [{"atom": "O", "its_metals_(and_how_many_O_each_has)": "none", "Bader_charge_e": -0.06, "spin": 0.91}, {"atom": "O", "its_metals_(and_how_many_O_each_has)": "In at 2.56 Å (5 O)", "Bader_charge_e": -0.07, "spin": 0.91}], "moving_O's_metals": "In at 2.56 Å (5 O)", "atoms_within_3.5_Å_of_the_moving_O_xyz": "O 0.00 0.00 0.00; O 0.44 1.13 -0.08; O -0.33 0.44 -2.35; O 1.42 -0.06 2.07; In 2.39 -0.89 0.26; O -1.54 0.75 1.96; O 1.09 -2.34 -0.52; Ga -1.83 1.14 -1.71; O -2.74 -0.26 -0.86; Ga -1.39 2.45 1.36; O 2.97 0.77 -0.79; O -1.87 2.55 -0.46; Ga 0.53 -2.29 -2.23; Ga -0.13 0.16 3.24; O 0.26 3.23 1.30", "imaginary_wavenumber_cm⁻¹": 74}, "end": {"it_is": "a triplet O₂ molecule", "bonds": ["O–O at 1.227 Å"], "its_anions": [{"atom": "O", "its_metals_(and_how_many_O_each_has)": "In at 2.33 Å (5 O)", "Bader_charge_e": -0.21, "spin": 0.7}, {"atom": "O", "its_metals_(and_how_many_O_each_has)": "none", "Bader_charge_e": 0.01, "spin": 0.98}]}, "end_over_the_start_eV": {"r²SCAN": 0.04, "HSE06": 0.11, "DD-PBE0": 0.12, "HISS": 0.15, "HSE06, relaxed": 0.09}, "barrier_eV": {"r²SCAN": 2.12, "HSE06": 2.07, "DD-PBE0": 2.07, "HISS": 2.15, "HSE06, relaxed": 2.07}, "barrier's_range_across_methods": {"eV": 0.08, "percent_of_their_mean": 4}, "zero-point_change_eV": 0.04, "rates": {"100 °C": {"prefactor_THz": 0.18, "log10_of_the_rate_per_second": {"r²SCAN": -17.3, "HSE06": -16.8, "DD-PBE0": -16.8, "HISS": -17.8, "HSE06, relaxed": -16.7}, "range_in_decades": 1.1}, "250 °C": {"prefactor_THz": 0.2, "log10_of_the_rate_per_second": {"r²SCAN": -9.1, "HSE06": -8.7, "DD-PBE0": -8.7, "HISS": -9.4, "HSE06, relaxed": -8.7}, "range_in_decades": 0.8}, "400 °C": {"prefactor_THz": 0.21, "log10_of_the_rate_per_second": {"r²SCAN": -4.5, "HSE06": -4.2, "DD-PBE0": -4.2, "HISS": -4.8, "HSE06, relaxed": -4.2}, "range_in_decades": 0.6}}}], "notes": ["In r²SCAN, HSE06, DD-PBE0, HISS and relaxed HSE06, another charge's lowest form lies under the top of every hop that was found, so it may sooner change its charge in a film that has free electrons. Doing so in place may take more."]}], "note_on_the_runs": "A run of rough relaxations has up to four, with the time of all and the steps of the longest.", "run_times": ["rough r²SCAN relaxations of a search, in our DFT code, 3 runs (182 atoms): 710 to 1,010 s each on 8 vCPUs (AMD EPYC, Intel Xeon).", "rough r²SCAN bands, with their saddles and descents, in our DFT code, 4 runs (182 atoms): 1,164 to 6,019 s each on 8 vCPUs (AMD EPYC, Intel Xeon).", "r²SCAN saddle search and single point, in our DFT code (182 atoms): 839 s on 16 vCPUs (AMD EPYC).", "single points in HSE06, DD-PBE0, HISS, with the search for lower states, in our DFT code, 2 runs (182 atoms): 214 to 369 s each on one H100.", "HSE06 saddle search and single point, in our DFT code (182 atoms): 132 s on one H100.", "r²SCAN relaxation and single point, in our DFT code (182 atoms): 439 s on 16 vCPUs (AMD EPYC).", "HSE06 relaxation and single point, in our DFT code (182 atoms): 92 s on one H100.", "the whole cell's rough r²SCAN force constants, by finite differences, in our DFT code, 2 runs (182 atoms): 367 to 374 s each on one H100."]}